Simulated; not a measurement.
{"material": "C2/m Ni₃Sn₄(001) on F-43m GaAs(100)", "family": "metals on semiconductors and insulators", "design": {"substrate": "GaAs", "film": "Ni3Sn4", "fit": 1}, "method": "One abrupt interface between two stoichiometric slabs in vacuum, at 0 K, with the film strained to the substrate. Indices are on the axes of each space group's standard setting. Each crystal was relaxed beforehand in r²SCAN+rVV10 in VASP. The learned potential PET-MAD ranked its faces and endings, and with D3 chose the arrangement, and but for magnetic metals and some other magnets set the film's thinning and inner displacements and each slab's far face, which DFT holds as they are. r²SCAN+rVV10 in our DFT code (PAW, 480 eV, dipole correction) relaxed up to 6 Å on each side of the interface, and the same atoms of each slab alone, for up to three pairs of endings. The values are those of the pair with the highest work of separation less the cost of its two cuts, which is the potential's less what the bare slabs gain in DFT. Band edges are those of the unstrained bulk crystals in HSE06, plus any spin–orbit shift from r²SCAN in VASP, lined up by the atoms' potentials in each slab's middle, and followed to the interface along any field there.", "check_against_measurements": {"summary": "The barriers were compared with published measurements on 249 pairs, whatever face was measured and with a pair's two barriers related by its measured gap, and were 0.45 eV off for electrons and 0.53 for holes (root mean square), with the largest misses on wide gaps. Their differences between two substrates under one metal beat predicting none, though for electrons only narrowly without the gaps of over 5 eV, but those between two metals on one substrate didn't: they were 0.44 eV off against 0.38, though 70% of those measured at 0.2 eV or more had the right sign. The works were compared with those of 62 pairs, mostly from liquid drops on ceramics or glass and then raised by 28% (the median by which the solid metals' calculated surface energies exceed their liquids' measured surface tensions), and were 0.76 J/m² too high on average, most of all on nitrides, SiC and diamond, and their differences were worse than predicting none (1.04 against 0.54 J/m²). The dipole is unchecked. Where two metals' barriers were calculated to differ by 0.65 eV or more, the measured difference was typically a third of that, so a ranking of metals is the calculation's, and may not hold in real contacts. The 25 electron barriers that were calculated at 0.6 eV or less, with 1.5 eV or more for holes, were 0.5 eV too low on average. About a fifth of the library was added after this comparison: most of its magnets, ordered alloys and semimetals, every crystal of over 24 atoms, and those with Pr, Nd or a noble gas. Eleven electron barriers with those metals, seven of them Cr's, were then 0.77 eV off, or 0.43 without Cr on BN, which was 2.2 eV too low. Three more were stopped unfinished.", "properties": {"electron barrier": {"bar": "missed, with an error in a change of substrate of 0.63 eV, against a bar of 0.40 and 1.31 for predicting no change", "least_change_taken_as_resolved": "0.65 eV"}, "hole barrier": {"bar": "missed, with an error in a change of substrate of 0.80 eV, against a bar of 0.40 and 1.71 for predicting no change", "least_change_taken_as_resolved": "0.8 eV"}}, "failed": {"a barrier's change between two metals on one substrate": "an error of 0.44 eV, against a bar of 0.40 and 0.38 for predicting no change", "work of separation": "an error in a change of 1.04 J/m², against a bar of 0.45 and 0.54 for predicting no change"}}, "known_limit": "Against measurements of liquid metals on crystals with a gap, this method's works of separation did worse than predicting no change. They are those of ideal, clean faces, and can be many times the measured ones, above all on diamond, SiC and nitrides. Our DFT code often warns that a k-mesh, which is shifted off Γ, lacks the crystal's symmetry. For 107 bulk crystals with that warning, the HSE06 gaps were within 0.1 eV of VASP's. Its effect on the slabs is untested.", "warnings": ["Nothing tests how far the two crystals would react in time, or whether this interface could be grown. Other faces, endings or oxygen contents can give very different values."], "caution": "Some of these results are doubtful; see the notes after them.", "substrate": {"formula": "GaAs", "space_group": "F-43m", "lattice_lengths_A": [5.65, 5.65, 5.65], "face": "(100)", "cells_in_the_ending": 2, "outer_planes_before_relaxing": "As, Ga₂ at 1.4 Å, As₂ at 2.8 Å", "on_the_relaxed_bare_face": "each element's outermost atom lies at a depth of 0.0 Å for As and 1.1 Å for Ga", "hse06_gap_eV": 1.31, "r2scan_rvv10_gap_without_spin_orbit_coupling_eV": 1.02, "spin_orbit_coupling_included": true, "bare_ionisation_energy_eV": 5.25, "bare_electron_affinity_eV": 3.95}, "film": {"formula": "Ni3Sn4", "space_group": "C2/m", "lattice_lengths_A": [12.135, 4.041, 5.201], "face": "(001)", "cells_in_the_ending": 1, "outer_planes_before_relaxing": "NiSn, Sn at 0.7 Å, Ni at 1.7 Å, Sn at 2.6 Å", "on_the_relaxed_bare_face": "each element's outermost atom lies at a depth of 0.0 Å for Sn and 0.1 Å for Ni", "note": "The lattice lengths are the unstrained crystal's, and the bare levels the strained film's.", "bare_work_function_eV": 4.43}, "fit": "4 cells of Ni₃Sn₄(001) on 6 of GaAs(100), with [010] along [01-1], in 95.8 Å² and 180 atoms; the film is strained by −1.1% and −1.2% in the plane and +1.2% along its normal", "values": {"electron_barrier_eV": 1.02, "hole_barrier_eV": 0.29, "work_of_separation_J_per_m2": 1.67, "shortest_distance_across_A": 2.33, "interface_dipole_eV": -0.53}, "standard_errors": {}, "definitions": {"electron_barrier_eV": "The substrate's conduction edge less the Fermi level.", "hole_barrier_eV": "The Fermi level less the substrate's valence edge.", "work_of_separation_J_per_m2": "The energy to part the interface into two relaxed slabs, with the film still strained.", "shortest_distance_across_A": "The shortest distance between an atom of the substrate and one of the film.", "interface_dipole_eV": "How far joining raises the film's levels against the substrate's, from where a common vacuum level puts them."}, "search": ["the learned potential PET-MAD, with D3's dispersion, relaxed 32 placings of 2 pairs of endings, and has a work of separation of 1.73 J/m² for this one", "GaAs(100) is made neutral by a partly filled outer plane, and ends, before relaxing and in 2 cells of its face, in As, Ga₂ at 1.4 Å, As₂ at 2.8 Å", "Ni₃Sn₄ ends, before relaxing and in one cell of its face, in NiSn, Sn at 0.7 Å, Ni at 1.7 Å, Sn at 2.6 Å"], "other_endings": ["in the same DFT with GaAs ending in Ga, As₂ at 1.4 Å, Ga₂ at 2.8 Å, which ranks 0.10 J/m² behind: electron barrier 0.87 eV, hole barrier 0.43 eV, dipole +0.00 eV and work of separation 1.19 J/m², with a bare ionisation energy of 4.86 eV for GaAs and Ni–Ga nearest across (its joined cell's furthest atom, of Ga, moved 0.96 Å)"], "bonding": "shortest distance across 2.33 Å (Ni–As, the film's atom first); contacts within 1.17 times their covalent radii and 0.7 Å of both atoms' shortest: Ni–As 4.2 per nm² at 2.33–2.47 Å, Ni–Ga 2.1 per nm² at 2.42 Å, Sn–As 4.2 per nm² at 2.60–2.78 Å, Sn–Ga 2.1 per nm² at 2.68 Å", "structure": {"cell_A": [[0.0, 7.99, 0.0], [-11.985, -3.995, 0.0], [0.0, 0.0, 51.2]], "symbols": "As Ga Ga As As Ga Ga As As Ga Ga As As Ga Ga As As Ga Ga As As Ga Ga As As Ga Ga As As Ga Ga As As Ga Ga As As Ga Ga As As Ga Ga As As Ga Ga As As Ga Ga As As Ga Ga As As Ga Ga As As Ga Ga As As Ga Ga As As Ga Ga As As Ga Ga As As Ga Ga As As Ga Ga As As Ga Ga As As Ga Ga As As Ga Ga As Ni Sn Sn Ni Sn Sn Ni Ni Sn Sn Ni Sn Sn Ni Ni Sn Sn Ni Sn Sn Ni Ni Sn Sn Ni Sn Sn Ni Ni Sn Sn Ni Sn Sn Ni Ni Sn Sn Ni Sn Sn Ni Ni Sn Sn Ni Sn Sn Ni Ni Sn Sn Ni Sn Sn Ni Ni Sn Sn Ni Sn Sn Ni Ni Sn Sn Ni Sn Sn Ni Ni Sn Sn Ni Sn Sn Ni Ni Sn Sn Ni Sn Sn Ni", "substrate_atoms": 96, "positions_from_the_learned_potential_A": [[-7.99, -2.02, 6.89], [-9.49, -2.0, 8.68], [-10.49, 1.99, 8.68], [-9.99, 3.99, 10.0], [-5.99, 3.99, 10.01], [-0.0, 0.02, 11.44], [-7.99, 3.97, 11.44], [-7.99, -2.0, 12.85], [-7.99, 2.0, 12.85], [-9.99, -2.0, 14.26], [-9.99, 2.0, 14.26], [-9.99, 3.99, 15.68], [-5.99, 3.99, 15.68], [-7.99, 0.0, 17.09], [-7.99, 3.99, 17.09], [-7.99, -2.0, 18.5], [-7.99, 2.0, 18.5], [-9.99, -2.0, 19.91], [-9.99, 2.0, 19.91], [-9.99, 3.99, 21.33], [-5.99, 3.99, 21.33], [-7.99, -0.0, 22.74], [-7.99, 3.99, 22.74], [-7.99, -2.0, 24.13], [-7.94, 2.0, 24.16], [-6.01, 2.0, 25.7], [-9.91, 2.0, 25.58], [-9.87, 4.03, 26.97], [-6.02, 4.07, 27.06], [-7.97, -0.62, 28.55], [-7.97, 4.63, 28.54], [-7.64, 2.0, 29.41], [-11.98, 1.98, 6.89], [-1.5, 5.99, 8.68], [-2.5, 1.99, 8.68], [-2.0, 3.99, 10.0], [-9.99, -0.0, 10.01], [-4.0, 4.02, 11.44], [-0.0, 3.97, 11.44], [-0.0, 5.99, 12.85], [-0.0, 2.0, 12.85], [-2.0, 5.99, 14.26], [-2.0, 2.0, 14.26], [-2.0, 3.99, 15.68], [-9.99, 0.0, 15.68], [0.0, 0.0, 17.09], [0.0, 3.99, 17.09], [-0.0, 5.99, 18.5], [-0.0, 2.0, 18.5], [-2.0, 5.99, 19.91], [-2.0, 2.0, 19.91], [-2.0, 3.99, 21.33], [-9.99, 0.0, 21.33], [0.0, 0.0, 22.74], [-0.0, 3.99, 22.74], [-11.92, 2.0, 24.15], [-0.03, 2.0, 24.15], [-10.0, -2.0, 25.53], [-2.08, 2.0, 25.53], [-2.09, 4.02, 26.9], [-9.87, -0.03, 26.98], [-0.01, 0.01, 28.11], [-0.01, 3.99, 28.11], [-0.1, 1.99, 29.55], [-3.99, 1.98, 6.89], [-5.49, 1.99, 8.68], [-6.5, -2.0, 8.68], [-5.99, -0.0, 10.0], [-2.0, -0.0, 10.01], [-7.99, 0.02, 11.44], [-4.0, -0.02, 11.44], [-3.99, 2.0, 12.85], [-3.99, 5.99, 12.85], [-5.99, 2.0, 14.26], [-5.99, 5.99, 14.26], [-5.99, 0.0, 15.68], [-2.0, 0.0, 15.68], [-3.99, 3.99, 17.09], [-3.99, 0.0, 17.09], [-3.99, 2.0, 18.5], [-3.99, 5.99, 18.5], [-5.99, 2.0, 19.91], [-5.99, 5.99, 19.91], [-5.99, 0.0, 21.33], [-2.0, 0.0, 21.33], [-3.99, 3.99, 22.74], [-3.99, 0.0, 22.74], [-4.07, 2.0, 24.16], [-4.0, 5.99, 24.12], [-1.97, 6.0, 25.48], [-6.0, -2.0, 25.55], [-6.02, -0.07, 27.06], [-2.09, -0.02, 26.9], [-4.0, 4.73, 28.31], [-4.0, -0.72, 28.31], [-0.15, 5.99, 29.53], [-3.49, 2.03, 44.19], [-1.88, 4.03, 44.31], [-11.07, -1.96, 43.82], [-1.36, 2.03, 42.75], [-3.7, 2.03, 41.73], [-0.93, 4.03, 41.19], [-11.24, -1.96, 41.03], [-10.87, 0.04, 39.38], [-3.16, 4.03, 39.26], [-0.41, 2.03, 38.63], [-2.72, 2.01, 37.68], [-11.02, 0.0, 36.72], [-2.27, 3.99, 36.08], [-0.56, 1.99, 35.97], [-0.17, 4.0, 34.39], [-10.47, -2.0, 34.16], [-1.77, 2.0, 33.69], [-3.97, 2.0, 32.48], [-0.42, 3.99, 31.83], [-3.51, 4.0, 30.83], [-1.81, 2.0, 31.12], [-3.49, 6.02, 44.19], [-1.88, 0.03, 44.31], [-11.07, 2.03, 43.82], [-1.36, 6.02, 42.75], [-3.7, 6.03, 41.73], [-0.93, 0.03, 41.19], [-11.24, 2.03, 41.03], [-10.87, 4.03, 39.38], [-3.16, 0.04, 39.26], [-0.41, 6.02, 38.63], [-2.72, 6.01, 37.68], [-11.02, 4.0, 36.72], [-2.27, -0.0, 36.08], [-0.56, 5.99, 35.97], [-0.17, -0.0, 34.39], [-10.47, 2.0, 34.18], [-1.79, 5.99, 33.69], [-4.02, 5.99, 32.48], [-0.42, 0.01, 31.83], [-3.51, 0.0, 30.83], [-1.82, 5.99, 31.14], [-9.48, 0.03, 44.19], [-7.87, 2.03, 44.31], [-5.07, 0.03, 43.82], [-7.35, 0.03, 42.75], [-9.7, 0.04, 41.73], [-6.92, 2.03, 41.19], [-5.25, 0.04, 41.03], [-4.87, 2.04, 39.38], [-9.16, 2.03, 39.26], [-6.4, 0.03, 38.63], [-8.71, 0.01, 37.68], [-5.03, 2.0, 36.72], [-8.26, 2.0, 36.08], [-6.55, -0.0, 35.97], [-6.18, 2.0, 34.31], [-4.5, -0.01, 34.09], [-7.7, -0.03, 33.51], [-10.05, 0.0, 32.59], [-6.27, 1.99, 31.65], [-9.85, 2.0, 30.99], [-8.02, 0.03, 30.89], [-9.48, 4.03, 44.19], [-7.87, -1.96, 44.31], [-5.07, 4.03, 43.82], [-7.35, 4.03, 42.75], [-9.7, 4.03, 41.73], [-6.92, -1.96, 41.19], [-5.25, 4.03, 41.03], [-4.87, 6.03, 39.38], [-9.16, -1.96, 39.26], [-6.4, 4.03, 38.63], [-8.71, 4.01, 37.68], [-5.03, 6.0, 36.72], [-8.26, -2.0, 36.08], [-6.55, 3.99, 35.97], [-6.18, -2.0, 34.28], [-4.5, 4.0, 34.09], [-7.7, 4.02, 33.51], [-10.05, 4.0, 32.59], [-6.34, -2.0, 31.46], [-9.66, -1.99, 30.93], [-8.01, 3.97, 30.88]], "relaxed_positions_A": [[-7.99, -2.02, 6.89], [-9.49, -2.0, 8.68], [-10.49, 1.99, 8.68], [-9.99, 3.99, 10.0], [-5.99, 3.99, 10.01], [-0.0, 0.02, 11.44], [-7.99, 3.97, 11.44], [-7.99, -2.0, 12.85], [-7.99, 2.0, 12.85], [-9.99, -2.0, 14.26], [-9.99, 2.0, 14.26], [-9.99, 3.99, 15.68], [-5.99, 3.99, 15.68], [-7.99, 0.0, 17.09], [-7.99, 3.99, 17.09], [-7.99, -2.0, 18.5], [-7.99, 2.0, 18.5], [-9.99, -2.0, 19.91], [-9.99, 2.0, 19.91], [-9.99, 3.99, 21.33], [-5.99, 3.99, 21.33], [-7.99, 0.0, 22.74], [-7.99, 3.99, 22.74], [-8.0, -2.0, 24.13], [-7.94, 2.0, 24.16], [-6.02, 2.0, 25.71], [-9.91, 2.0, 25.58], [-9.88, 4.02, 26.97], [-6.03, 4.07, 27.09], [-8.01, -0.59, 28.58], [-8.01, 4.59, 28.58], [-7.57, 2.0, 29.45], [-11.98, 1.98, 6.89], [-1.5, 5.99, 8.68], [-2.5, 1.99, 8.68], [-2.0, 3.99, 10.0], [-9.99, -0.0, 10.01], [-4.0, 4.02, 11.44], [-0.0, 3.97, 11.44], [0.0, 5.99, 12.85], [0.0, 2.0, 12.85], [-2.0, 5.99, 14.26], [-2.0, 2.0, 14.26], [-2.0, 3.99, 15.68], [-9.99, 0.0, 15.68], [0.0, 0.0, 17.09], [0.0, 3.99, 17.09], [0.0, 5.99, 18.5], [0.0, 2.0, 18.5], [-2.0, 5.99, 19.91], [-2.0, 2.0, 19.91], [-2.0, 3.99, 21.33], [-9.99, 0.0, 21.33], [0.0, 0.0, 22.74], [0.0, 3.99, 22.74], [-11.93, 2.0, 24.15], [-0.04, 2.0, 24.15], [-10.0, -2.0, 25.53], [-2.08, 2.0, 25.52], [-2.11, 4.01, 26.9], [-9.89, -0.02, 26.97], [-0.03, 0.0, 28.12], [-0.03, 3.99, 28.12], [-0.05, 2.0, 29.57], [-3.99, 1.98, 6.89], [-5.49, 1.99, 8.68], [-6.5, -2.0, 8.68], [-5.99, -0.0, 10.0], [-2.0, -0.0, 10.01], [-7.99, 0.02, 11.44], [-4.0, -0.02, 11.44], [-3.99, 2.0, 12.85], [-3.99, 5.99, 12.85], [-5.99, 2.0, 14.26], [-5.99, 5.99, 14.26], [-5.99, 0.0, 15.68], [-2.0, 0.0, 15.68], [-3.99, 3.99, 17.09], [-3.99, 0.0, 17.09], [-3.99, 2.0, 18.5], [-3.99, 5.99, 18.5], [-5.99, 2.0, 19.91], [-5.99, 5.99, 19.91], [-5.99, 0.0, 21.33], [-2.0, 0.0, 21.33], [-3.99, 3.99, 22.74], [-3.99, 0.0, 22.74], [-4.08, 2.0, 24.16], [-4.01, 5.99, 24.13], [-1.98, 5.99, 25.48], [-6.01, -2.0, 25.57], [-6.03, -0.07, 27.09], [-2.1, -0.01, 26.9], [-4.0, 4.72, 28.34], [-4.0, -0.73, 28.34], [-0.12, 5.99, 29.55], [-3.46, 2.03, 44.22], [-1.85, 4.03, 44.34], [-11.03, -1.96, 43.86], [-1.32, 2.03, 42.78], [-3.67, 2.03, 41.76], [-0.9, 4.03, 41.23], [-11.2, -1.96, 41.07], [-10.83, 0.04, 39.42], [-3.13, 4.03, 39.3], [-0.38, 2.03, 38.66], [-2.68, 2.01, 37.71], [-10.98, 0.0, 36.76], [-2.24, 3.99, 36.12], [-0.53, 2.0, 36.0], [-0.13, 3.99, 34.4], [-10.42, -2.0, 34.2], [-1.74, 2.0, 33.72], [-3.93, 2.0, 32.51], [-0.41, 3.99, 31.85], [-3.53, 3.99, 30.87], [-1.8, 2.0, 31.11], [-3.46, 6.03, 44.22], [-1.85, 0.03, 44.34], [-11.03, 2.03, 43.86], [-1.32, 6.03, 42.78], [-3.67, 6.03, 41.76], [-0.9, 0.03, 41.23], [-11.2, 2.03, 41.07], [-10.83, 4.03, 39.42], [-3.13, 0.04, 39.3], [-0.38, 6.03, 38.66], [-2.68, 6.01, 37.71], [-10.98, 4.0, 36.76], [-2.24, -0.0, 36.12], [-0.53, 5.99, 36.0], [-0.13, 0.01, 34.41], [-10.43, 2.0, 34.22], [-1.76, 6.0, 33.72], [-3.99, 5.99, 32.51], [-0.41, 0.01, 31.85], [-3.53, 0.0, 30.87], [-1.81, 6.0, 31.16], [-9.45, 0.03, 44.22], [-7.84, 2.03, 44.34], [-5.04, 0.04, 43.86], [-7.32, 0.03, 42.78], [-9.66, 0.04, 41.76], [-6.89, 2.03, 41.23], [-5.21, 0.04, 41.07], [-4.84, 2.04, 39.42], [-9.12, 2.03, 39.3], [-6.37, 0.03, 38.66], [-8.68, 0.02, 37.71], [-4.99, 2.0, 36.76], [-8.23, 2.0, 36.12], [-6.52, -0.0, 36.0], [-6.14, 2.0, 34.33], [-4.48, -0.01, 34.12], [-7.67, -0.03, 33.53], [-10.03, -0.01, 32.63], [-6.24, 2.0, 31.69], [-9.82, 2.0, 31.02], [-8.02, 0.06, 30.92], [-9.45, 4.03, 44.22], [-7.84, -1.96, 44.34], [-5.04, 4.03, 43.86], [-7.32, 4.03, 42.78], [-9.66, 4.03, 41.76], [-6.89, -1.96, 41.23], [-5.21, 4.03, 41.07], [-4.84, 6.03, 39.42], [-9.12, -1.96, 39.3], [-6.37, 4.03, 38.66], [-8.68, 4.01, 37.71], [-4.99, 6.0, 36.76], [-8.23, -2.0, 36.12], [-6.52, 3.99, 36.0], [-6.14, -2.0, 34.29], [-4.48, 4.01, 34.12], [-7.66, 4.03, 33.53], [-10.03, 4.01, 32.63], [-6.33, -2.0, 31.43], [-9.59, -2.0, 30.9], [-8.02, 3.94, 30.91]], "largest_force_eV_per_A": 0.019}, "notes_on_the_results": {"warnings": ["The slab of GaAs carries a field, by which its levels are put 0.30 eV higher at the interface than in its middle. The values are less sure for that.", "Alone, the slab of GaAs has states deep in its gap, as a face that isn't fully reconstructed does. Its bare levels, the dipole and the work may therefore be far from a real surface's, and so may the line-up where the crystals hardly bond.", "The joined cell has rearranged, moving an atom of As in GaAs by 3.9 Å, and another search could end elsewhere.", "Alone, the slab of GaAs has rearranged, moving an atom of As by 5.0 Å. Its bare levels are that slab's, and the work is measured against it."]}, "run_times": ["structure search with the learned potential PET-MAD and D3 (180 atoms): 291 s on 16 vCPUs (AMD EPYC).", "r²SCAN+rVV10 potentials and edges of a bulk crystal in our DFT code (2 atoms): 9 s on 16 vCPUs (Intel Xeon).", "HSE06 band edges of a bulk crystal in our DFT code (2 atoms): 11 s on 16 vCPUs (Intel Xeon).", "r²SCAN+rVV10 relaxation of a slab in our DFT code, 5 runs (84 to 180 atoms): 158 to 1,512 s each on 16 vCPUs (Intel Xeon).", "r²SCAN+rVV10 single point of a slab in our DFT code, 2 runs (180 atoms): 446 to 468 s each on 60 vCPUs (Intel Xeon).", "r²SCAN+rVV10 single point of a slab in our DFT code, 3 runs (84 to 96 atoms): 230 to 358 s each on 16 vCPUs (Intel Xeon)."]}